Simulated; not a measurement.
{"series": "The (111) films of HfN (rock salt) with both faces ending in Hf", "what_changes": "the thickness", "about": "These values are gathered from the members' own records, and the series may have further members that aren't given here. A pair of members is compared in the methods that have both. The methods disagree on it if two put it in opposite orders, each by more than any stated margin, and it's otherwise too close to tell if one is within that margin. Signs are counted likewise. A percentage is null where the mean size is within the margin. Agreement between methods doesn't show that they're right.", "quantities": [{"quantity": "the ballistic conductance per area along [10-1], in 1/(fΩ m²)", "methods_and_checks": [{"for": ["0.39 nm, of Hf2N", "0.65 nm, of Hf3N2"], "about": "Plane-wave DFT in VASP, for perfect, free-standing cuts through the crystal, relaxed in r²SCAN in their shortest repeat, and scaled to each other method's lattice. Sizes are nominal. The ballistic conductance counts the open channels at 300 K, and isn't a resistivity. It hasn't been checked against measurements."}, {"for": ["1.17 nm, of Hf5N4", "1.69 nm, of Hf7N6", "2.99 nm, of Hf12N11"], "about": "Plane-wave DFT in VASP, for perfect, free-standing cuts through the crystal, relaxed in r²SCAN in their shortest repeat, and scaled to each other method's lattice. PBEsol+SOC has spin–orbit coupling. Sizes are nominal. The ballistic conductance counts the open channels at 300 K, and isn't a resistivity. It hasn't been checked against measurements."}], "members": [{"member": "0.39 nm, of Hf2N", "note": "It has moments in r²SCAN, unlike the bulk in these runs. r²SCAN tends to overestimate a metal's moments, so they may be too large or spurious.", "r²SCAN": 1.0, "PBEsol": 1.44, "RPBE": 1.08}, {"member": "0.65 nm, of Hf3N2", "note": "It has moments in r²SCAN, unlike the bulk in these runs. r²SCAN tends to overestimate a metal's moments, so they may be too large or spurious. In RPBE the conductance changes by over half within 0.1 eV of the chemical potential, so a small error in the levels would move it much.", "r²SCAN": 0.534, "PBEsol": 0.937, "RPBE": 0.61}, {"member": "1.17 nm, of Hf5N4", "note": "It has moments in r²SCAN, unlike the bulk in these runs. r²SCAN tends to overestimate a metal's moments, so they may be too large or spurious. The methods differ by over half on the largest moment, which is part of their spread. In PBEsol two starts ended in different states of the spins. ", "r²SCAN": 0.567, "PBEsol": 0.942, "RPBE": 0.667, "PBEsol+SOC": 0.886}, {"member": "1.69 nm, of Hf7N6", "note": "It has moments in r²SCAN, unlike the bulk in these runs. r²SCAN tends to overestimate a metal's moments, so they may be too large or spurious. The methods differ by over half on the largest moment, which is part of their spread. In RPBE two starts ended in different states of the spins. ", "r²SCAN": 0.616, "PBEsol": 0.828, "RPBE": 0.639, "PBEsol+SOC": 0.77}, {"member": "2.99 nm, of Hf12N11", "note": "It has moments in r²SCAN, unlike the bulk in these runs. r²SCAN tends to overestimate a metal's moments, so they may be too large or spurious. The methods differ by over half on the largest moment, which is part of their spread. In r²SCAN two starts ended in different states of the spins, and this is the lowest that we found. In RPBE two starts ended in different states of the spins. ", "r²SCAN": 0.643, "PBEsol": 0.755, "RPBE": 0.645, "PBEsol+SOC": 0.695}], "agreement": {"margin": 0.03, "all methods": {"on_each_member's_sign": {"agree": 5, "disagree": 0}, "on_each_pair's_order": {"agree": 4, "disagree": 4, "too_close_to_tell": 2}}, "PBEsol against r²SCAN": {"on_each_member's_sign": {"agree": 5, "disagree": 0}, "on_each_pair's_order": {"agree": 4, "disagree": 4, "too_close_to_tell": 2}, "mean_difference": 0.308, "mean_absolute_difference_as_percent_of_the_mean_size": 45.9, "mean_absolute_difference_in_changes_between_members_as_percent_of_their_mean_size": 84.0}, "RPBE against r²SCAN": {"on_each_member's_sign": {"agree": 5, "disagree": 0}, "on_each_pair's_order": {"agree": 6, "disagree": 0, "too_close_to_tell": 4}, "mean_difference": 0.0562, "mean_absolute_difference_as_percent_of_the_mean_size": 8.4, "mean_absolute_difference_in_changes_between_members_as_percent_of_their_mean_size": 25.1}, "PBEsol+SOC against r²SCAN": {"on_each_member's_sign": {"agree": 3, "disagree": 0}, "on_each_pair's_order": {"agree": 0, "disagree": 2, "too_close_to_tell": 1}, "mean_difference": 0.175, "mean_absolute_difference_as_percent_of_the_mean_size": 28.8, "mean_absolute_difference_in_changes_between_members_as_percent_of_their_mean_size": 351.3}}}, {"quantity": "the ballistic conductance per area along [1-21], in 1/(fΩ m²)", "methods_and_checks": [{"for": ["0.39 nm, of Hf2N", "0.65 nm, of Hf3N2"], "about": "Plane-wave DFT in VASP, for perfect, free-standing cuts through the crystal, relaxed in r²SCAN in their shortest repeat, and scaled to each other method's lattice. Sizes are nominal. The ballistic conductance counts the open channels at 300 K, and isn't a resistivity. It hasn't been checked against measurements."}, {"for": ["1.17 nm, of Hf5N4", "1.69 nm, of Hf7N6", "2.99 nm, of Hf12N11"], "about": "Plane-wave DFT in VASP, for perfect, free-standing cuts through the crystal, relaxed in r²SCAN in their shortest repeat, and scaled to each other method's lattice. PBEsol+SOC has spin–orbit coupling. Sizes are nominal. The ballistic conductance counts the open channels at 300 K, and isn't a resistivity. It hasn't been checked against measurements."}], "members": [{"member": "0.39 nm, of Hf2N", "note": "It has moments in r²SCAN, unlike the bulk in these runs. r²SCAN tends to overestimate a metal's moments, so they may be too large or spurious.", "r²SCAN": 1.0, "PBEsol": 1.45, "RPBE": 1.07}, {"member": "0.65 nm, of Hf3N2", "note": "It has moments in r²SCAN, unlike the bulk in these runs. r²SCAN tends to overestimate a metal's moments, so they may be too large or spurious. In RPBE the conductance changes by over half within 0.1 eV of the chemical potential, so a small error in the levels would move it much.", "r²SCAN": 0.555, "PBEsol": 0.975, "RPBE": 0.63}, {"member": "1.17 nm, of Hf5N4", "note": "It has moments in r²SCAN, unlike the bulk in these runs. r²SCAN tends to overestimate a metal's moments, so they may be too large or spurious. The methods differ by over half on the largest moment, which is part of their spread. In PBEsol two starts ended in different states of the spins. ", "r²SCAN": 0.558, "PBEsol": 0.957, "RPBE": 0.661, "PBEsol+SOC": 0.906}, {"member": "1.69 nm, of Hf7N6", "note": "It has moments in r²SCAN, unlike the bulk in these runs. r²SCAN tends to overestimate a metal's moments, so they may be too large or spurious. The methods differ by over half on the largest moment, which is part of their spread. In RPBE two starts ended in different states of the spins. ", "r²SCAN": 0.617, "PBEsol": 0.841, "RPBE": 0.637, "PBEsol+SOC": 0.784}, {"member": "2.99 nm, of Hf12N11", "note": "It has moments in r²SCAN, unlike the bulk in these runs. r²SCAN tends to overestimate a metal's moments, so they may be too large or spurious. The methods differ by over half on the largest moment, which is part of their spread. In r²SCAN two starts ended in different states of the spins, and this is the lowest that we found. In RPBE two starts ended in different states of the spins. ", "r²SCAN": 0.642, "PBEsol": 0.759, "RPBE": 0.643, "PBEsol+SOC": 0.7}], "agreement": {"margin": 0.03, "all methods": {"on_each_member's_sign": {"agree": 5, "disagree": 0}, "on_each_pair's_order": {"agree": 4, "disagree": 4, "too_close_to_tell": 2}}, "PBEsol against r²SCAN": {"on_each_member's_sign": {"agree": 5, "disagree": 0}, "on_each_pair's_order": {"agree": 4, "disagree": 4, "too_close_to_tell": 2}, "mean_difference": 0.322, "mean_absolute_difference_as_percent_of_the_mean_size": 47.7, "mean_absolute_difference_in_changes_between_members_as_percent_of_their_mean_size": 88.5}, "RPBE against r²SCAN": {"on_each_member's_sign": {"agree": 5, "disagree": 0}, "on_each_pair's_order": {"agree": 4, "disagree": 0, "too_close_to_tell": 6}, "mean_difference": 0.0538, "mean_absolute_difference_as_percent_of_the_mean_size": 8.0, "mean_absolute_difference_in_changes_between_members_as_percent_of_their_mean_size": 26.6}, "PBEsol+SOC against r²SCAN": {"on_each_member's_sign": {"agree": 3, "disagree": 0}, "on_each_pair's_order": {"agree": 0, "disagree": 2, "too_close_to_tell": 1}, "mean_difference": 0.191, "mean_absolute_difference_as_percent_of_the_mean_size": 31.5, "mean_absolute_difference_in_changes_between_members_as_percent_of_their_mean_size": 345.2}}}, {"quantity": "the excess energy over the bulk and any surplus element, for the nominal surface, as a mean of both faces, in J/m²", "methods_and_checks": [{"for": ["0.39 nm, of Hf2N", "0.65 nm, of Hf3N2"], "about": "Plane-wave DFT in VASP, for perfect, free-standing cuts through the crystal, relaxed in r²SCAN in their shortest repeat, and scaled to each other method's lattice. Sizes are nominal. The ballistic conductance counts the open channels at 300 K, and isn't a resistivity. It hasn't been checked against measurements."}, {"for": ["1.17 nm, of Hf5N4", "1.69 nm, of Hf7N6", "2.99 nm, of Hf12N11"], "about": "Plane-wave DFT in VASP, for perfect, free-standing cuts through the crystal, relaxed in r²SCAN in their shortest repeat, and scaled to each other method's lattice. PBEsol+SOC has spin–orbit coupling. Sizes are nominal. The ballistic conductance counts the open channels at 300 K, and isn't a resistivity. It hasn't been checked against measurements."}], "members": [{"member": "0.39 nm, of Hf2N", "note": "It has moments in r²SCAN, unlike the bulk in these runs. r²SCAN tends to overestimate a metal's moments, so they may be too large or spurious.", "r²SCAN": 2.03, "PBEsol": 2.09, "RPBE": 1.77}, {"member": "0.65 nm, of Hf3N2", "note": "It has moments in r²SCAN, unlike the bulk in these runs. r²SCAN tends to overestimate a metal's moments, so they may be too large or spurious. In RPBE the conductance changes by over half within 0.1 eV of the chemical potential, so a small error in the levels would move it much.", "r²SCAN": 2.13, "PBEsol": 2.28, "RPBE": 1.91}, {"member": "1.17 nm, of Hf5N4", "note": "It has moments in r²SCAN, unlike the bulk in these runs. r²SCAN tends to overestimate a metal's moments, so they may be too large or spurious. The methods differ by over half on the largest moment, which is part of their spread. In PBEsol two starts ended in different states of the spins. ", "r²SCAN": 2.07, "PBEsol": 2.18, "RPBE": 1.83}, {"member": "1.69 nm, of Hf7N6", "note": "It has moments in r²SCAN, unlike the bulk in these runs. r²SCAN tends to overestimate a metal's moments, so they may be too large or spurious. The methods differ by over half on the largest moment, which is part of their spread. In RPBE two starts ended in different states of the spins. ", "r²SCAN": 2.02, "PBEsol": 2.12, "RPBE": 1.78}, {"member": "2.99 nm, of Hf12N11", "note": "It has moments in r²SCAN, unlike the bulk in these runs. r²SCAN tends to overestimate a metal's moments, so they may be too large or spurious. The methods differ by over half on the largest moment, which is part of their spread. In r²SCAN two starts ended in different states of the spins, and this is the lowest that we found. In RPBE two starts ended in different states of the spins. ", "r²SCAN": 2.0, "PBEsol": 2.1, "RPBE": 1.77}], "agreement": {"margin": 0.03, "all methods": {"on_each_member's_sign": {"agree": 5, "disagree": 0}, "on_each_pair's_order": {"agree": 7, "disagree": 0, "too_close_to_tell": 3}}, "PBEsol against r²SCAN": {"on_each_member's_sign": {"agree": 5, "disagree": 0}, "on_each_pair's_order": {"agree": 7, "disagree": 0, "too_close_to_tell": 3}, "mean_difference": 0.104, "mean_absolute_difference_as_percent_of_the_mean_size": 5.1, "mean_absolute_difference_in_changes_between_members_as_percent_of_their_mean_size": 61.3}, "RPBE against r²SCAN": {"on_each_member's_sign": {"agree": 5, "disagree": 0}, "on_each_pair's_order": {"agree": 7, "disagree": 0, "too_close_to_tell": 3}, "mean_difference": -0.238, "mean_absolute_difference_as_percent_of_the_mean_size": 11.6, "mean_absolute_difference_in_changes_between_members_as_percent_of_their_mean_size": 29.0}}}]}